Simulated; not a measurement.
{"material": "Fm-3m CoSi₂(111) on Fm-3m MgSe(100)", "family": "metals on semiconductors and insulators", "design": {"substrate": "MgSe", "film": "CoSi2", "fit": 1}, "method": "One abrupt interface between two stoichiometric slabs in vacuum, at 0 K, with the film strained to the substrate. Indices are on the axes of each space group's standard setting. Each crystal was relaxed beforehand in r²SCAN+rVV10 in VASP. The learned potential PET-MAD ranked its faces and endings, and with D3 chose the arrangement, and but for magnetic metals and some other magnets set the film's thinning and inner displacements and each slab's far face, which DFT holds as they are. r²SCAN+rVV10 in our DFT code (PAW, 480 eV, dipole correction) relaxed up to 6 Å on each side of the interface, and the same atoms of each slab alone, for up to three pairs of endings. The values are those of the pair with the highest work of separation less the cost of its two cuts, which is the potential's less what the bare slabs gain in DFT. Band edges are those of the unstrained bulk crystals in HSE06, plus any spin–orbit shift from r²SCAN in VASP, lined up by the atoms' potentials in each slab's middle, and followed to the interface along any field there.", "check_against_measurements": {"summary": "The barriers were compared with published measurements on 249 pairs, whatever face was measured and with a pair's two barriers related by its measured gap, and were 0.45 eV off for electrons and 0.53 for holes (root mean square), with the largest misses on wide gaps. Their differences between two substrates under one metal beat predicting none, though for electrons only narrowly without the gaps of over 5 eV, but those between two metals on one substrate didn't: they were 0.44 eV off against 0.38, though 70% of those measured at 0.2 eV or more had the right sign. The works were compared with those of 62 pairs, mostly from liquid drops on ceramics or glass and then raised by 28% (the median by which the solid metals' calculated surface energies exceed their liquids' measured surface tensions), and were 0.76 J/m² too high on average, most of all on nitrides, SiC and diamond, and their differences were worse than predicting none (1.04 against 0.54 J/m²). The dipole is unchecked. Where two metals' barriers were calculated to differ by 0.65 eV or more, the measured difference was typically a third of that, so a ranking of metals is the calculation's, and may not hold in real contacts. The 25 electron barriers that were calculated at 0.6 eV or less, with 1.5 eV or more for holes, were 0.5 eV too low on average. About a fifth of the library was added after this comparison: most of its magnets, ordered alloys and semimetals, every crystal of over 24 atoms, and those with Pr, Nd or a noble gas. Eleven electron barriers with those metals, seven of them Cr's, were then 0.77 eV off, or 0.43 without Cr on BN, which was 2.2 eV too low. Three more were stopped unfinished.", "properties": {"electron barrier": {"bar": "missed, with an error in a change of substrate of 0.63 eV, against a bar of 0.40 and 1.31 for predicting no change", "least_change_taken_as_resolved": "0.65 eV"}, "hole barrier": {"bar": "missed, with an error in a change of substrate of 0.80 eV, against a bar of 0.40 and 1.71 for predicting no change", "least_change_taken_as_resolved": "0.8 eV"}}, "failed": {"a barrier's change between two metals on one substrate": "an error of 0.44 eV, against a bar of 0.40 and 0.38 for predicting no change", "work of separation": "an error in a change of 1.04 J/m², against a bar of 0.45 and 0.54 for predicting no change"}}, "known_limit": "Against measurements of liquid metals on crystals with a gap, this method's works of separation did worse than predicting no change. They are those of ideal, clean faces, and can be many times the measured ones, above all on diamond, SiC and nitrides. Our DFT code often warns that a k-mesh, which is shifted off Γ, lacks the crystal's symmetry. For 107 bulk crystals with that warning, the HSE06 gaps were within 0.1 eV of VASP's. Its effect on the slabs is untested.", "warnings": ["Nothing tests how far the two crystals would react in time, or whether this interface could be grown. Other faces, endings or oxygen contents can give very different values."], "substrate": {"formula": "MgSe", "space_group": "Fm-3m", "lattice_lengths_A": [5.451, 5.451, 5.451], "face": "(100)", "cells_in_the_ending": 1, "outer_planes_before_relaxing": "MgSe, MgSe at 2.7 Å", "on_the_relaxed_bare_face": "each element's outermost atom lies at a depth of 0.0 Å for Se and 0.2 Å for Mg", "hse06_gap_eV": 2.54, "r2scan_rvv10_gap_without_spin_orbit_coupling_eV": 2.47, "spin_orbit_coupling_included": true, "bare_ionisation_energy_eV": 5.51, "bare_electron_affinity_eV": 2.97}, "film": {"formula": "CoSi2", "space_group": "Fm-3m", "lattice_lengths_A": [5.308, 5.308, 5.308], "face": "(111)", "cells_in_the_ending": 1, "outer_planes_before_relaxing": "Si, Co at 0.8 Å, Si at 1.5 Å", "on_the_relaxed_bare_face": "each element's outermost atom lies at a depth of 0.0 Å for Si and 0.6 Å for Co", "note": "The lattice lengths are the unstrained crystal's, and the bare levels the strained film's.", "bare_work_function_eV": 5.22}, "fit": "6 cells of CoSi₂(111) on 5 of MgSe(100), with [10-1] along [011], in 74.3 Å² and 142 atoms; the film is strained by +2.7% and −1.2% in the plane and −0.3% along its normal", "values": {"electron_barrier_eV": 0.97, "hole_barrier_eV": 1.57, "work_of_separation_J_per_m2": 0.63, "shortest_distance_across_A": 2.5, "interface_dipole_eV": 1.28}, "standard_errors": {}, "definitions": {"electron_barrier_eV": "The substrate's conduction edge less the Fermi level.", "hole_barrier_eV": "The Fermi level less the substrate's valence edge.", "work_of_separation_J_per_m2": "The energy to part the interface into two relaxed slabs, with the film still strained.", "shortest_distance_across_A": "The shortest distance between an atom of the substrate and one of the film.", "interface_dipole_eV": "How far joining raises the film's levels against the substrate's, from where a common vacuum level puts them."}, "search": ["the learned potential PET-MAD, with D3's dispersion, relaxed 32 placings, and has a work of separation of 0.55 J/m² for this one", "MgSe ends, before relaxing and in one cell of its face, in MgSe, MgSe at 2.7 Å", "CoSi₂ ends, before relaxing and in one cell of its face, in Si, Co at 0.8 Å, Si at 1.5 Å"], "other_endings": [], "bonding": "shortest distance across 2.50 Å (Si–Se, the film's atom first); contacts within 1.17 times their covalent radii and 0.7 Å of both atoms' shortest: Si–Se 4.0 per nm² at 2.50–2.68 Å, Co–Se 1.3 per nm² at 2.52 Å, Si–Mg 5.4 per nm² at 2.79–2.93 Å, Co–Mg 4.0 per nm² at 2.79–3.09 Å", "structure": {"cell_A": [[3.854, 0.0, 0.0], [0.0, 19.272, 0.0], [0.0, 0.0, 43.2]], "symbols": "Mg Se Mg Se Mg Se Mg Se Mg Se Mg Se Mg Se Mg Se Mg Se Mg Se Mg Se Mg Se Mg Se Mg Se Mg Se Mg Se Mg Se Mg Se Mg Se Mg Se Mg Se Mg Se Mg Se Mg Se Mg Se Mg Se Mg Se Mg Se Mg Se Mg Se Mg Se Mg Se Mg Se Mg Se Mg Se Si Co Si Si Co Si Si Co Si Si Co Si Si Co Si Si Co Si Si Co Si Si Co Si Si Co Si Si Co Si Si Co Si Si Co Si Si Co Si Si Co Si Si Co Si Si Co Si Si Co Si Si Co Si Si Co Si Si Co Si Si Co Si Si Co Si Si Co Si Si Co Si", "substrate_atoms": 70, "positions_from_the_learned_potential_A": [[0.01, 3.85, 7.06], [1.93, 1.92, 6.85], [1.93, 1.93, 9.58], [3.85, 3.85, 9.69], [0.0, 3.85, 12.38], [1.93, 1.93, 12.38], [1.93, 1.93, 15.1], [0.0, 3.85, 15.1], [0.0, 3.85, 17.83], [1.93, 1.93, 17.83], [1.92, 1.93, 20.5], [3.83, 3.91, 20.81], [3.85, 19.05, 23.09], [1.92, 1.7, 23.29], [0.01, 7.71, 7.06], [1.93, 5.77, 6.85], [1.93, 5.78, 9.58], [3.85, 7.71, 9.69], [0.0, 7.71, 12.38], [1.93, 5.78, 12.38], [1.93, 5.78, 15.1], [0.0, 7.71, 15.1], [0.0, 7.71, 17.83], [1.93, 5.78, 17.83], [1.92, 5.84, 20.45], [3.85, 7.63, 20.68], [3.85, 3.44, 23.54], [1.31, 5.73, 24.13], [0.01, 11.56, 7.06], [1.93, 9.63, 6.85], [1.93, 9.64, 9.58], [3.85, 11.56, 9.69], [0.0, 11.56, 12.38], [1.93, 9.64, 12.38], [1.93, 9.64, 15.1], [0.0, 11.56, 15.1], [0.0, 11.56, 17.83], [1.93, 9.64, 17.83], [1.93, 9.62, 20.51], [0.01, 11.62, 20.55], [0.06, 8.2, 23.84], [1.97, 9.76, 23.09], [0.01, 15.41, 7.06], [1.93, 13.48, 6.85], [1.93, 13.49, 9.58], [3.85, 15.42, 9.69], [0.0, 15.42, 12.38], [1.93, 13.49, 12.38], [1.93, 13.49, 15.1], [0.0, 15.42, 15.1], [0.0, 15.42, 17.83], [1.93, 13.49, 17.83], [1.93, 13.55, 20.49], [0.0, 15.4, 20.55], [0.02, 11.65, 23.23], [1.94, 13.56, 23.36], [0.01, 19.27, 7.06], [1.93, 17.34, 6.85], [1.93, 17.35, 9.58], [3.85, 19.27, 9.69], [0.0, 19.27, 12.38], [1.93, 17.34, 12.38], [1.93, 17.34, 15.1], [0.0, 19.27, 15.1], [0.0, 19.27, 17.83], [1.93, 17.34, 17.83], [1.93, 17.27, 20.49], [3.85, 0.04, 20.49], [0.0, 15.49, 23.62], [1.93, 17.29, 23.1], [1.92, 10.03, 36.35], [1.92, 12.18, 35.74], [3.85, 11.13, 34.98], [1.93, 12.17, 33.45], [3.85, 11.12, 32.68], [1.92, 10.08, 31.93], [0.01, 11.16, 30.4], [1.94, 10.11, 29.66], [1.93, 12.28, 28.92], [1.96, 10.1, 27.41], [1.94, 12.25, 26.66], [0.02, 11.18, 26.08], [3.85, 6.81, 36.35], [3.85, 8.97, 35.74], [1.92, 7.92, 34.98], [3.85, 8.96, 33.45], [1.92, 7.91, 32.68], [3.85, 6.87, 31.93], [1.93, 7.92, 30.39], [0.0, 6.86, 29.63], [0.02, 9.05, 28.93], [0.01, 6.86, 27.38], [0.04, 9.0, 26.62], [1.97, 8.05, 26.09], [1.92, 3.6, 36.35], [1.92, 5.76, 35.74], [3.85, 4.71, 34.98], [1.93, 5.75, 33.45], [3.85, 4.7, 32.68], [1.92, 3.66, 31.93], [3.84, 4.71, 30.4], [1.91, 3.68, 29.63], [1.94, 5.83, 28.85], [1.88, 3.68, 27.37], [1.94, 5.84, 26.5], [3.85, 4.76, 26.03], [3.85, 0.39, 36.35], [3.85, 2.55, 35.74], [1.92, 1.5, 34.98], [3.85, 2.54, 33.45], [1.92, 1.49, 32.68], [3.85, 0.44, 31.93], [1.91, 1.51, 30.39], [3.84, 0.47, 29.64], [3.84, 2.63, 28.89], [3.83, 0.5, 27.35], [3.81, 2.65, 26.58], [1.88, 1.6, 25.96], [1.92, 16.45, 36.35], [1.92, 18.61, 35.74], [3.85, 17.56, 34.98], [1.93, 18.6, 33.45], [3.85, 17.55, 32.68], [1.92, 16.5, 31.93], [3.85, 17.56, 30.38], [1.92, 16.52, 29.62], [1.91, 18.7, 28.89], [1.92, 16.52, 27.33], [1.9, 18.71, 26.63], [3.83, 17.63, 26.05], [3.85, 13.24, 36.35], [3.85, 15.4, 35.74], [1.92, 14.35, 34.98], [3.85, 15.38, 33.45], [1.92, 14.33, 32.68], [3.85, 13.29, 31.93], [1.93, 14.37, 30.39], [0.0, 13.33, 29.63], [3.85, 15.48, 28.84], [0.01, 13.33, 27.34], [3.85, 15.46, 26.49], [1.92, 14.41, 25.89]], "relaxed_positions_A": [[0.01, 3.85, 7.06], [1.93, 1.92, 6.85], [1.93, 1.93, 9.58], [3.85, 3.85, 9.69], [0.0, 3.85, 12.38], [1.93, 1.93, 12.38], [1.93, 1.93, 15.1], [0.0, 3.85, 15.1], [0.0, 3.85, 17.83], [1.93, 1.93, 17.83], [1.92, 1.91, 20.53], [3.82, 3.89, 20.81], [3.85, 19.01, 23.17], [1.92, 1.68, 23.34], [0.01, 7.71, 7.06], [1.93, 5.77, 6.85], [1.93, 5.78, 9.58], [3.85, 7.71, 9.69], [0.0, 7.71, 12.38], [1.93, 5.78, 12.38], [1.93, 5.78, 15.1], [0.0, 7.71, 15.1], [0.0, 7.71, 17.83], [1.93, 5.78, 17.83], [1.92, 5.82, 20.48], [3.85, 7.63, 20.61], [3.83, 3.43, 23.62], [1.27, 5.75, 24.12], [0.01, 11.56, 7.06], [1.93, 9.63, 6.85], [1.93, 9.64, 9.58], [3.85, 11.56, 9.69], [0.0, 11.56, 12.38], [1.93, 9.64, 12.38], [1.93, 9.64, 15.1], [0.0, 11.56, 15.1], [0.0, 11.56, 17.83], [1.93, 9.64, 17.83], [1.93, 9.61, 20.53], [0.01, 11.61, 20.55], [0.06, 8.24, 23.96], [1.98, 9.74, 23.1], [0.01, 15.41, 7.06], [1.93, 13.48, 6.85], [1.93, 13.49, 9.58], [3.85, 15.42, 9.69], [0.0, 15.42, 12.38], [1.93, 13.49, 12.38], [1.93, 13.49, 15.1], [0.0, 15.42, 15.1], [0.0, 15.42, 17.83], [1.93, 13.49, 17.83], [1.93, 13.54, 20.52], [0.0, 15.39, 20.51], [0.03, 11.63, 23.27], [1.94, 13.55, 23.39], [0.01, 19.27, 7.06], [1.93, 17.34, 6.85], [1.93, 17.35, 9.58], [3.85, 19.27, 9.69], [0.0, 19.27, 12.38], [1.93, 17.34, 12.38], [1.93, 17.34, 15.1], [0.0, 19.27, 15.1], [0.0, 19.27, 17.83], [1.93, 17.34, 17.83], [1.93, 17.25, 20.5], [3.85, 0.03, 20.51], [0.01, 15.49, 23.74], [1.93, 17.26, 23.11], [1.93, 10.13, 36.4], [1.93, 12.28, 35.78], [3.85, 11.23, 35.02], [1.93, 12.27, 33.49], [3.86, 11.22, 32.73], [1.93, 10.18, 31.97], [0.02, 11.2, 30.42], [1.94, 10.15, 29.7], [1.94, 12.31, 28.95], [1.97, 10.14, 27.44], [1.95, 12.28, 26.68], [0.03, 11.2, 26.1], [3.85, 6.91, 36.4], [3.85, 9.07, 35.78], [1.93, 8.02, 35.02], [3.86, 9.06, 33.49], [1.93, 8.01, 32.73], [3.86, 6.97, 31.97], [1.94, 7.96, 30.42], [0.01, 6.91, 29.68], [0.02, 9.08, 28.97], [0.01, 6.87, 27.43], [0.05, 9.02, 26.68], [1.98, 8.07, 26.16], [1.93, 3.7, 36.4], [1.93, 5.86, 35.78], [3.85, 4.81, 35.02], [1.93, 5.85, 33.49], [3.86, 4.8, 32.73], [1.93, 3.76, 31.97], [3.85, 4.75, 30.43], [1.92, 3.73, 29.68], [1.94, 5.87, 28.91], [1.9, 3.69, 27.41], [1.95, 5.86, 26.55], [3.86, 4.79, 26.06], [3.85, 0.49, 36.4], [3.85, 2.65, 35.78], [1.93, 1.6, 35.02], [3.86, 2.64, 33.49], [1.93, 1.59, 32.73], [3.86, 0.55, 31.97], [1.92, 1.56, 30.42], [3.85, 0.51, 29.68], [3.85, 2.67, 28.93], [3.84, 0.53, 27.38], [3.82, 2.68, 26.62], [1.9, 1.61, 25.97], [1.93, 16.55, 36.4], [1.93, 18.71, 35.78], [3.85, 17.66, 35.02], [1.93, 18.7, 33.49], [3.86, 17.65, 32.73], [1.93, 16.61, 31.97], [3.86, 17.61, 30.4], [1.93, 16.57, 29.66], [1.92, 18.74, 28.94], [1.93, 16.54, 27.37], [1.91, 18.73, 26.66], [3.84, 17.66, 26.07], [3.85, 13.34, 36.4], [3.85, 15.5, 35.78], [1.93, 14.45, 35.02], [3.86, 15.49, 33.49], [1.93, 14.44, 32.73], [3.86, 13.39, 31.97], [1.94, 14.41, 30.41], [0.01, 13.37, 29.67], [3.86, 15.51, 28.88], [0.02, 13.35, 27.37], [3.86, 15.48, 26.54], [1.93, 14.43, 25.92]], "largest_force_eV_per_A": 0.015}, "run_times": ["structure search with the learned potential PET-MAD and D3 (142 atoms): 274 s on 16 vCPUs (AMD EPYC).", "r²SCAN+rVV10 potentials and edges of a bulk crystal in our DFT code (2 atoms): 5 s on 16 vCPUs (AMD EPYC).", "HSE06 band edges of a bulk crystal in our DFT code (2 atoms): 6 s on 16 vCPUs (AMD EPYC).", "r²SCAN+rVV10 relaxation of a slab in our DFT code, 3 runs (70 to 142 atoms): 79 to 686 s each on 16 vCPUs (AMD EPYC, Intel Xeon).", "r²SCAN+rVV10 single point of a slab in our DFT code, 3 runs (70 to 142 atoms): 101 to 636 s each on 16 vCPUs (Intel Xeon)."]}